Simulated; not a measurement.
{"material": "I-42m Cu₂CdGeTe₄(110) on P2₁/m TiS₃(001)", "family": "junctions of semiconductors and insulators", "design": {"substrate": "TiS3", "film": "Cu2CdGeTe4", "fit": 1}, "method": "One abrupt interface between two stoichiometric slabs in vacuum, at 0 K, with the film strained to the substrate. Indices are on the axes of each space group's standard setting. Each crystal was relaxed beforehand in r²SCAN+rVV10 in VASP. The learned potential PET-MAD ranked its faces and endings, and with D3 chose the arrangement, and but for magnetic metals and some other magnets set the film's thinning and inner displacements and each slab's far face, which DFT holds as they are. r²SCAN+rVV10 in our DFT code (PAW, 480 eV, dipole correction) relaxed up to 6 Å on each side of the interface, and the same atoms of each slab alone, for up to three pairs of endings. The values are those of the pair with the highest work of separation less the cost of its two cuts, which is the potential's less what the bare slabs gain in DFT. Band edges are those of the unstrained bulk crystals in HSE06, plus any spin–orbit shift from r²SCAN in VASP, lined up by the atoms' potentials in each slab's middle, and followed to the interface along any field there.", "check_against_measurements": {"summary": "The valence offsets were compared with published measurements on 103 pairs, whatever face was measured, and the conduction offsets on 40, many of them derived from measured gaps. They were 0.91 and 0.93 eV off (root mean square). Half of the valence offsets were within 0.38 eV, but 19 missed by over 1 eV, and the worst by 3.9 eV. Sorted afterwards, those with a face that is said to be made neutral by a partly filled plane, or with a warning of a field, did no better than predicting no change, and those with a gap of over 6 eV were about 1.2 eV off. The work and the dipole are unchecked. About a fifth of the library was added after this comparison: most of its magnets, ordered alloys and semimetals, every crystal of over 24 atoms, and those with Pr, Nd or a noble gas.", "properties": {"valence offset": {"bar": "missed, with a mean error in a change of 0.92 eV, against a bar of 0.35 and 1.76 for predicting no change", "least_change_taken_as_resolved": "0.95 eV"}, "conduction offset": {"bar": "missed, with a mean error in a change of 0.70 eV, against a bar of 0.35 and 1.42 for predicting no change", "least_change_taken_as_resolved": "0.95 eV"}}}, "known_limit": "Our DFT code often warns that a k-mesh, which is shifted off Γ, lacks the crystal's symmetry. For 107 bulk crystals with that warning, the HSE06 gaps were within 0.1 eV of VASP's. Its effect on the slabs is untested.", "warnings": ["Spin–orbit coupling may close or invert Cu₂CdGeTe₄'s gap, which these edges don't allow for, so they may be out by a few tenths of an eV.", "Nothing tests how far the two crystals would react in time, or whether this interface could be grown. Other faces, endings or oxygen contents can give very different values."], "caution": "Some of these results are doubtful; see the notes after them.", "substrate": {"formula": "TiS3", "space_group": "P2_1/m", "lattice_lengths_A": [4.988, 3.403, 8.81], "face": "(001)", "cells_in_the_ending": 1, "outer_planes_before_relaxing": "S₂, Ti at 1.5 Å, S at 2.4 Å", "on_the_relaxed_bare_face": "each element's outermost atom lies at a depth of 0.0 Å for S and 1.5 Å for Ti", "hse06_gap_eV": 1.09, "r2scan_rvv10_gap_without_spin_orbit_coupling_eV": 0.49, "spin_orbit_coupling_included": false, "bare_ionisation_energy_eV": 5.85, "bare_electron_affinity_eV": 4.76}, "film": {"formula": "Cu2CdGeTe4", "space_group": "I-42m", "lattice_lengths_A": [6.153, 6.153, 11.938], "face": "(110)", "cells_in_the_ending": 1, "outer_planes_before_relaxing": "CuTe, CdGeTe₂ at 2.2 Å (the cut goes through a plane of Cu₂Te₂, and leaves it partly filled, with CuTe)", "on_the_relaxed_bare_face": "each element's outermost atom lies at a depth of 0.0 Å for Te, 0.8 Å for Cu, 2.2 Å for Ge and 2.9 Å for Cd", "note": "The lattice lengths are the unstrained crystal's, and the bare levels the strained film's.", "hse06_gap_eV": 0.53, "r2scan_rvv10_gap_without_spin_orbit_coupling_eV": 0.16, "spin_orbit_coupling_included": true, "bare_ionisation_energy_eV": 5.16, "bare_electron_affinity_eV": 4.64}, "fit": "2 cells of Cu₂CdGeTe₄(110) on 6 of TiS₃(001), with [1-10] along [1-20], in 101.8 Å² and 240 atoms; the film is strained by +1.7% and −3.6% in the plane and +0.4% along its normal", "values": {"valence_offset_eV": 0.51, "conduction_offset_eV": -0.05, "work_of_separation_J_per_m2": 0.31, "shortest_distance_across_A": 2.24, "interface_dipole_eV": -0.17, "alignment": "between types I and II, as the two conduction edges are nearly level"}, "standard_errors": {"valence_offset_eV": 0.2, "conduction_offset_eV": 0.2, "interface_dipole_eV": 0.2}, "definitions": {"valence_offset_eV": "The film's valence edge less the substrate's.", "conduction_offset_eV": "The film's conduction edge less the substrate's.", "work_of_separation_J_per_m2": "The energy to part the interface into two relaxed slabs, with the film still strained.", "shortest_distance_across_A": "The shortest distance between an atom of the substrate and one of the film.", "interface_dipole_eV": "How far joining raises the film's levels against the substrate's, from where a common vacuum level puts them.", "standard_errors": "Rough allowances for tied endings, a field in a slab, charge in r²SCAN's bands or a semimetal's gap on the k-mesh. They aren't statistical, and leave out the method's own error."}, "search": ["the learned potential PET-MAD, with D3's dispersion, relaxed 32 placings, and has a work of separation of 0.33 J/m² for this one", "TiS₃ ends, before relaxing and in one cell of its face, in S₂, Ti at 1.5 Å, S at 2.4 Å", "Cu₂CdGeTe₄ ends, before relaxing and in one cell of its face, in CuTe, CdGeTe₂ at 2.2 Å (the cut goes through a plane of Cu₂Te₂, and leaves it partly filled, with CuTe)"], "other_endings": [], "bonding": "shortest distance across 2.24 Å (Cu–S, the film's atom first); contacts within 1.17 times their covalent radii and 0.7 Å of both atoms' shortest: Cu–S 2.0 per nm² at 2.24–2.27 Å", "structure": {"cell_A": [[6.806, 4.988, 0.0], [-6.806, 9.976, 0.0], [0.0, 0.0, 64.8]], "symbols": "S S Ti S S Ti S S S S Ti S S Ti S S S S Ti S S Ti S S S S Ti S S Ti S S S S Ti S S Ti S S S S Ti S S Ti S S S S Ti S S Ti S S S S Ti S S Ti S S S S Ti S S Ti S S S S Ti S S Ti S S S S Ti S S Ti S S S S Ti S S Ti S S S S Ti S S Ti S S S S Ti S S Ti S S S S Ti S S Ti S S S S Ti S S Ti S S S S Ti S S Ti S S S S Ti S S Ti S S Cu Te Cd Ge Te Te Te Cu Cu Te Cd Ge Te Te Te Cu Cu Te Cd Ge Te Te Te Cu Cu Te Cd Ge Te Te Te Cu Cu Te Cd Ge Te Te Te Cu Cu Te Cd Ge Te Te Te Cu Cu Te Cd Ge Te Te Te Cu Cu Te Cd Ge Te Te Te Cu Cu Te Cd Ge Te Te Te Cu Cu Te Cd Ge Te Te Te Cu Cu Te Cd Ge Te Te Te Cu Cu Te Cd Ge Te Te Te Cu", "substrate_atoms": 144, "positions_from_the_learned_potential_A": [[-2.55, 9.86, 6.56], [-2.56, 6.91, 6.57], [-0.85, 5.89, 8.06], [-0.85, 8.39, 8.97], [-2.55, 5.89, 9.83], [-2.55, 8.38, 10.72], [-0.85, 7.36, 12.21], [-0.85, 9.39, 12.24], [-2.55, 6.02, 15.28], [-2.55, 8.05, 15.3], [-0.85, 7.02, 16.79], [-0.85, 9.52, 17.69], [-2.55, 7.02, 18.56], [-2.55, 9.52, 19.46], [-0.85, 8.49, 20.95], [-0.85, 5.53, 20.98], [-2.55, 7.16, 24.01], [-2.55, 9.18, 24.04], [-0.85, 8.16, 25.53], [-0.84, 5.67, 26.42], [-2.55, 8.15, 27.29], [-2.55, 5.68, 28.17], [-0.82, 9.63, 29.68], [-0.86, 6.67, 29.73], [4.26, 4.88, 6.56], [-2.56, 11.9, 6.57], [-0.85, 10.88, 8.06], [-0.85, 13.37, 8.97], [-2.55, 10.88, 9.83], [4.25, 3.39, 10.72], [-0.85, 12.34, 12.21], [5.96, 4.4, 12.24], [-2.55, 11.01, 15.28], [-2.55, 13.04, 15.3], [-0.85, 12.01, 16.79], [5.96, 4.53, 17.69], [-2.55, 12.01, 18.56], [4.25, 4.53, 19.46], [-0.85, 13.48, 20.95], [-0.85, 10.52, 20.98], [-2.55, 12.14, 24.01], [4.25, 4.2, 24.04], [-0.85, 13.15, 25.53], [-0.86, 10.65, 26.4], [4.25, 3.17, 27.29], [-2.54, 10.62, 28.16], [5.91, 4.63, 29.71], [-0.85, 11.66, 29.62], [0.86, 4.88, 6.56], [0.84, 1.92, 6.57], [-4.25, 10.88, 8.06], [2.55, 3.4, 8.97], [0.85, 0.9, 9.83], [0.85, 3.39, 10.72], [2.55, 2.37, 12.21], [2.55, 4.4, 12.24], [0.85, 1.03, 15.28], [0.85, 3.06, 15.3], [2.55, 2.03, 16.79], [2.55, 4.53, 17.69], [0.85, 2.03, 18.56], [0.85, 4.53, 19.46], [2.55, 3.51, 20.95], [-4.25, 10.52, 20.98], [0.85, 2.17, 24.01], [0.85, 4.2, 24.04], [2.55, 3.17, 25.53], [-4.26, 10.63, 26.42], [0.85, 3.17, 27.29], [0.81, 0.63, 28.18], [2.52, 4.63, 29.66], [-4.28, 11.68, 29.51], [0.86, 9.86, 6.56], [0.84, 6.91, 6.57], [2.55, 5.89, 8.06], [2.55, 8.39, 8.97], [0.85, 5.89, 9.83], [0.85, 8.38, 10.72], [2.55, 7.36, 12.21], [2.55, 9.39, 12.24], [0.85, 6.02, 15.28], [0.85, 8.05, 15.3], [2.55, 7.02, 16.79], [2.55, 9.52, 17.69], [0.85, 7.02, 18.56], [0.85, 9.52, 19.46], [2.55, 8.49, 20.95], [2.55, 5.53, 20.98], [0.85, 7.16, 24.01], [0.85, 9.18, 24.04], [2.55, 8.16, 25.53], [2.56, 5.68, 26.45], [0.86, 8.16, 27.29], [0.84, 5.7, 28.19], [2.53, 9.63, 29.59], [2.61, 6.68, 29.88], [-5.95, 9.86, 6.56], [0.84, 11.9, 6.57], [2.55, 10.88, 8.06], [-4.25, 8.39, 8.97], [0.85, 10.88, 9.83], [0.85, 13.37, 10.72], [-4.25, 7.36, 12.21], [-4.25, 9.39, 12.24], [0.85, 11.01, 15.28], [0.85, 13.04, 15.3], [-4.25, 7.02, 16.79], [-4.25, 9.52, 17.69], [0.85, 12.01, 18.56], [-5.96, 9.52, 19.46], [-4.25, 8.49, 20.95], [2.55, 10.52, 20.98], [0.85, 12.14, 24.01], [-5.96, 9.18, 24.04], [-4.25, 8.16, 25.53], [2.56, 10.66, 26.4], [0.85, 13.14, 27.29], [0.86, 10.66, 28.15], [-4.22, 9.67, 29.88], [-4.27, 6.68, 29.69], [-2.55, 4.88, 6.56], [4.25, 6.91, 6.57], [5.96, 5.89, 8.06], [-0.85, 3.4, 8.97], [4.25, 5.89, 9.83], [4.25, 8.38, 10.72], [-0.85, 2.37, 12.21], [-0.85, 4.4, 12.24], [4.25, 6.02, 15.28], [4.25, 8.05, 15.3], [-0.85, 2.03, 16.79], [-0.85, 4.53, 17.69], [4.25, 7.02, 18.56], [-2.55, 4.53, 19.46], [-0.85, 3.51, 20.95], [5.96, 5.53, 20.98], [4.25, 7.16, 24.01], [-2.55, 4.2, 24.04], [-0.85, 3.17, 25.53], [5.94, 5.67, 26.43], [4.26, 8.16, 27.3], [4.26, 5.68, 28.22], [-0.84, 4.64, 29.61], [-0.8, 1.67, 29.74], [0.06, 12.51, 57.41], [0.52, 7.24, 58.24], [2.93, 3.66, 55.36], [-0.48, 8.11, 56.07], [0.24, 3.19, 55.84], [3.77, 6.09, 56.26], [0.44, 6.85, 53.92], [-3.8, 9.21, 53.9], [-0.44, 11.96, 53.74], [-2.96, 11.71, 53.61], [-0.42, 8.15, 51.59], [2.95, 3.15, 51.6], [3.6, 5.69, 51.59], [0.36, 3.35, 51.59], [-2.98, 11.76, 49.54], [-0.45, 11.86, 49.4], [-3.85, 9.37, 49.42], [0.42, 6.77, 49.29], [2.98, 3.16, 47.22], [-0.46, 8.14, 47.23], [0.19, 3.2, 47.23], [3.76, 5.85, 47.23], [0.42, 6.78, 45.17], [-3.85, 9.36, 45.03], [-0.45, 11.86, 45.05], [-2.98, 11.76, 44.92], [-0.42, 8.15, 42.86], [2.95, 3.15, 42.86], [3.6, 5.69, 42.86], [0.36, 3.35, 42.86], [-2.98, 11.76, 40.8], [-0.45, 11.86, 40.66], [-3.85, 9.37, 40.68], [0.42, 6.77, 40.55], [2.98, 3.16, 38.49], [-0.46, 8.14, 38.49], [0.19, 3.2, 38.49], [3.76, 5.85, 38.49], [0.44, 6.77, 36.43], [-3.82, 9.36, 36.25], [-0.37, 11.72, 36.18], [-2.92, 11.75, 36.3], [-0.63, 1.14, 34.66], [2.91, 3.1, 34.25], [3.51, 5.71, 34.06], [0.34, 3.55, 33.81], [-2.49, 12.01, 32.43], [3.22, 7.15, 31.98], [0.06, 5.03, 57.41], [-6.28, 9.74, 58.24], [-3.87, 6.15, 55.36], [6.32, 5.62, 56.07], [0.24, 10.67, 55.84], [-3.03, 8.58, 56.26], [-6.37, 9.35, 53.92], [3.01, 6.72, 53.9], [-0.44, 4.48, 53.74], [3.85, 9.22, 53.61], [-0.42, 0.66, 51.59], [2.95, 10.63, 51.6], [-3.21, 8.19, 51.59], [0.36, 10.84, 51.59], [3.82, 9.27, 49.54], [-0.45, 4.38, 49.4], [2.95, 6.87, 49.42], [0.42, 14.25, 49.29], [-3.82, 5.65, 47.22], [6.35, 5.64, 47.23], [0.19, 10.68, 47.23], [-3.04, 8.34, 47.23], [0.42, 14.26, 45.17], [2.95, 6.87, 45.03], [-0.45, 4.38, 45.05], [3.83, 9.27, 44.92], [-0.42, 0.66, 42.86], [2.95, 10.63, 42.86], [-3.21, 8.19, 42.86], [0.36, 10.84, 42.86], [3.82, 9.27, 40.8], [-0.45, 4.38, 40.66], [2.95, 6.87, 40.68], [0.42, 14.25, 40.55], [-3.82, 5.65, 38.49], [6.35, 5.64, 38.49], [0.19, 10.68, 38.49], [-3.04, 8.34, 38.49], [0.43, 14.24, 36.43], [2.99, 6.9, 36.27], [-0.36, 4.25, 36.19], [-2.91, 4.3, 36.3], [-0.63, 8.64, 34.66], [2.89, 10.55, 34.21], [-3.28, 8.18, 34.02], [0.33, 11.05, 33.79], [-2.5, 4.38, 32.45], [-3.52, 9.73, 32.05]], "relaxed_positions_A": [[-2.55, 9.86, 6.56], [-2.56, 6.91, 6.57], [-0.85, 5.89, 8.06], [-0.85, 8.39, 8.97], [-2.55, 5.89, 9.83], [-2.55, 8.38, 10.72], [-0.85, 7.36, 12.21], [-0.85, 9.39, 12.24], [-2.55, 6.02, 15.28], [-2.55, 8.05, 15.3], [-0.85, 7.02, 16.79], [-0.85, 9.52, 17.69], [-2.55, 7.02, 18.56], [-2.55, 9.52, 19.46], [-0.85, 8.49, 20.95], [-0.85, 5.53, 20.98], [-2.55, 7.16, 24.01], [-2.55, 9.18, 24.04], [-0.85, 8.16, 25.53], [-0.84, 5.67, 26.41], [-2.55, 8.16, 27.31], [-2.56, 5.68, 28.17], [-0.82, 9.64, 29.71], [-0.86, 6.66, 29.74], [4.26, 4.88, 6.56], [-2.56, 11.9, 6.57], [-0.85, 10.88, 8.06], [-0.85, 13.37, 8.97], [-2.55, 10.88, 9.83], [4.25, 3.39, 10.72], [-0.85, 12.34, 12.21], [5.96, 4.4, 12.24], [-2.55, 11.01, 15.28], [-2.55, 13.04, 15.3], [-0.85, 12.01, 16.79], [5.96, 4.53, 17.69], [-2.55, 12.01, 18.56], [4.25, 4.53, 19.46], [-0.85, 13.48, 20.95], [-0.85, 10.52, 20.98], [-2.55, 12.14, 24.01], [4.25, 4.2, 24.04], [-0.85, 13.15, 25.53], [-0.85, 10.65, 26.4], [4.26, 3.17, 27.3], [-2.54, 10.62, 28.17], [5.93, 4.63, 29.73], [-0.85, 11.67, 29.62], [0.86, 4.88, 6.56], [0.84, 1.92, 6.57], [-4.25, 10.88, 8.06], [2.55, 3.4, 8.97], [0.85, 0.9, 9.83], [0.85, 3.39, 10.72], [2.55, 2.37, 12.21], [2.55, 4.4, 12.24], [0.85, 1.03, 15.28], [0.85, 3.06, 15.3], [2.55, 2.03, 16.79], [2.55, 4.53, 17.69], [0.85, 2.03, 18.56], [0.85, 4.53, 19.46], [2.55, 3.51, 20.95], [-4.25, 10.52, 20.98], [0.85, 2.17, 24.01], [0.85, 4.2, 24.04], [2.55, 3.17, 25.53], [-4.26, 10.63, 26.42], [0.85, 3.17, 27.3], [0.82, 0.64, 28.19], [2.51, 4.63, 29.67], [-4.26, 11.69, 29.53], [0.86, 9.86, 6.56], [0.84, 6.91, 6.57], [2.55, 5.89, 8.06], [2.55, 8.39, 8.97], [0.85, 5.89, 9.83], [0.85, 8.38, 10.72], [2.55, 7.36, 12.21], [2.55, 9.39, 12.24], [0.85, 6.02, 15.28], [0.85, 8.05, 15.3], [2.55, 7.02, 16.79], [2.55, 9.52, 17.69], [0.85, 7.02, 18.56], [0.85, 9.52, 19.46], [2.55, 8.49, 20.95], [2.55, 5.53, 20.98], [0.85, 7.16, 24.01], [0.85, 9.18, 24.04], [2.55, 8.16, 25.53], [2.56, 5.68, 26.45], [0.85, 8.16, 27.31], [0.83, 5.7, 28.19], [2.55, 9.63, 29.59], [2.61, 6.67, 29.9], [-5.95, 9.86, 6.56], [0.84, 11.9, 6.57], [2.55, 10.88, 8.06], [-4.25, 8.39, 8.97], [0.85, 10.88, 9.83], [0.85, 13.37, 10.72], [-4.25, 7.36, 12.21], [-4.25, 9.39, 12.24], [0.85, 11.01, 15.28], [0.85, 13.04, 15.3], [-4.25, 7.02, 16.79], [-4.25, 9.52, 17.69], [0.85, 12.01, 18.56], [-5.96, 9.52, 19.46], [-4.25, 8.49, 20.95], [2.55, 10.52, 20.98], [0.85, 12.14, 24.01], [-5.96, 9.18, 24.04], [-4.25, 8.16, 25.53], [2.56, 10.66, 26.4], [0.86, 13.15, 27.31], [0.86, 10.66, 28.16], [-4.2, 9.68, 29.91], [-4.27, 6.67, 29.7], [-2.55, 4.88, 6.56], [4.25, 6.91, 6.57], [5.96, 5.89, 8.06], [-0.85, 3.4, 8.97], [4.25, 5.89, 9.83], [4.25, 8.38, 10.72], [-0.85, 2.37, 12.21], [-0.85, 4.4, 12.24], [4.25, 6.02, 15.28], [4.25, 8.05, 15.3], [-0.85, 2.03, 16.79], [-0.85, 4.53, 17.69], [4.25, 7.02, 18.56], [-2.55, 4.53, 19.46], [-0.85, 3.51, 20.95], [5.96, 5.53, 20.98], [4.25, 7.16, 24.01], [-2.55, 4.2, 24.04], [-0.85, 3.17, 25.53], [5.94, 5.67, 26.43], [4.25, 8.15, 27.31], [4.26, 5.67, 28.23], [-0.86, 4.63, 29.61], [-0.81, 1.68, 29.74], [0.05, 12.54, 57.42], [0.52, 7.27, 58.24], [2.93, 3.69, 55.36], [-0.49, 8.14, 56.08], [0.23, 3.21, 55.85], [3.76, 6.11, 56.26], [0.43, 6.88, 53.93], [-3.81, 9.24, 53.91], [-0.44, 11.99, 53.74], [-2.96, 11.74, 53.62], [-0.43, 8.17, 51.6], [2.94, 3.18, 51.6], [3.59, 5.72, 51.6], [0.35, 3.38, 51.6], [-2.99, 11.79, 49.54], [-0.46, 11.88, 49.4], [-3.86, 9.39, 49.42], [0.42, 6.8, 49.29], [2.97, 3.18, 47.23], [-0.46, 8.16, 47.23], [0.19, 3.22, 47.23], [3.76, 5.87, 47.23], [0.41, 6.8, 45.17], [-3.86, 9.39, 45.04], [-0.46, 11.89, 45.06], [-2.99, 11.78, 44.92], [-0.43, 8.17, 42.86], [2.94, 3.18, 42.86], [3.59, 5.72, 42.86], [0.35, 3.38, 42.86], [-2.99, 11.79, 40.8], [-0.46, 11.88, 40.67], [-3.86, 9.39, 40.69], [0.42, 6.8, 40.55], [2.97, 3.18, 38.49], [-0.46, 8.16, 38.5], [0.19, 3.22, 38.49], [3.76, 5.87, 38.49], [0.43, 6.77, 36.43], [-3.83, 9.38, 36.26], [-0.38, 11.75, 36.19], [-2.93, 11.76, 36.32], [-0.64, 1.13, 34.66], [2.9, 3.1, 34.28], [3.5, 5.7, 34.06], [0.34, 3.54, 33.83], [-2.52, 12.01, 32.42], [3.25, 7.14, 31.99], [0.05, 5.06, 57.42], [-6.29, 9.76, 58.24], [-3.88, 6.18, 55.36], [6.31, 5.64, 56.08], [0.23, 10.69, 55.85], [-3.04, 8.61, 56.26], [-6.37, 9.37, 53.93], [3.0, 6.75, 53.91], [-0.44, 4.5, 53.74], [3.84, 9.24, 53.62], [-0.43, 0.69, 51.6], [2.94, 10.66, 51.6], [-3.22, 8.21, 51.6], [0.35, 10.86, 51.6], [3.82, 9.3, 49.54], [-0.46, 4.4, 49.4], [2.95, 6.9, 49.42], [0.42, 14.28, 49.29], [-3.83, 5.68, 47.23], [6.34, 5.67, 47.23], [0.19, 10.7, 47.23], [-3.05, 8.37, 47.23], [0.41, 14.28, 45.17], [2.94, 6.9, 45.04], [-0.46, 4.4, 45.06], [3.82, 9.29, 44.92], [-0.43, 0.69, 42.86], [2.94, 10.66, 42.86], [-3.22, 8.21, 42.86], [0.35, 10.86, 42.86], [3.82, 9.3, 40.8], [-0.46, 4.4, 40.67], [2.95, 6.9, 40.69], [0.42, 14.28, 40.55], [-3.83, 5.68, 38.49], [6.34, 5.67, 38.5], [0.19, 10.7, 38.49], [-3.05, 8.37, 38.49], [0.43, 14.24, 36.43], [2.98, 6.91, 36.28], [-0.37, 4.28, 36.19], [-2.92, 4.3, 36.31], [-0.63, 8.63, 34.66], [2.89, 10.55, 34.24], [-3.29, 8.19, 34.04], [0.33, 11.05, 33.81], [-2.53, 4.38, 32.45], [-3.5, 9.72, 32.06]], "largest_force_eV_per_A": 0.029}, "notes_on_the_results": {"warnings": ["Cu₂CdGeTe₄'s bare levels, and so the dipole, are those of its partly filled plane, and may be far from a real surface's. So may the line-up, where the crystals hardly bond.", "In r²SCAN's narrower gaps the two crystals' bands overlap, so charge that passes between them may make the offsets too small."]}, "run_times": ["structure search with the learned potential PET-MAD and D3 (240 atoms): 249 s on 16 vCPUs (Intel Xeon).", "r²SCAN+rVV10 potentials and edges of a bulk crystal in our DFT code, 2 runs (8 atoms): 4 to 7 s each on 16 vCPUs (AMD EPYC).", "HSE06 band edges of a bulk crystal in our DFT code, 2 runs (8 atoms): 6 to 37 s each on 16 vCPUs (AMD EPYC).", "r²SCAN+rVV10 relaxation of a slab in our DFT code, 3 runs (96 to 240 atoms): 106 to 891 s each on 16 vCPUs (AMD EPYC).", "r²SCAN+rVV10 single point of a slab in our DFT code (240 atoms): 774 s on 60 vCPUs (AMD EPYC).", "r²SCAN+rVV10 single point of a slab in our DFT code, 2 runs (96 to 144 atoms): 123 to 154 s each on 16 vCPUs (AMD EPYC, Intel Xeon)."]}